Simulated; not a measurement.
{"subject": "Diffusion of H as an interstitial along the Σ3 (112)[1-10] symmetric tilt boundary of Al3Sc (L12)", "series": ["Interstitials diffusing along the Σ3 (112)[1-10] symmetric tilt boundary of Al3Sc (L12), in which the moving element changes", "Diffusion of H as an interstitial along grain boundaries of Al3Sc (L12), in which the boundary changes"], "method": "Plane-wave PAW r²SCAN in our DFT code, at a cutoff of 510 eV, with no spin–orbit coupling, zero-point energy, tunnelling or entropy. The periodic cell has 240 sites and one defect, 13.6 Å from its images. Its size is fixed, as are the atoms at its second boundary, 12.8 Å away. The perfect crystal's cell has 108 sites, and meshes that are about as dense. A learned potential proposed the defect's forms and the hops between them, some of several atoms at once, within about 4.5 Å of the boundary. An optimiser of ours then relaxed on r²SCAN's forces the forms that might be lowest, and the forms and saddles of the lowest routes, aiming at 0.03 eV/Å, on 2 k-points and with a Gaussian smearing of 0.25 eV. Those runs had no spin. Hops in which atoms pass from site to site in a ring round the cell, or that take an antisite about half its width from the rest of the defect, were left out. Each relaxed hop was traced from end to end, in steps that move no atom by more than about 0.7 Å, so a short one may have no points but its ends and its top. No frequencies were calculated. Each energy is a single point on 15 k-points, with a search for lower electronic states, extrapolated from a smearing of 0.15 eV. There the program solves a few k-points and interpolates to the rest, and the search's trials take a coarser mesh. The other methods are such single points on r²SCAN's deciding structures, on 15 k-points, scaled to their own volume of Al3Sc: PBEsol (480 eV, lengths × 0.9961) and RPBE (480 eV, lengths × 1.0128). Lengths, charges and moments are r²SCAN's. A route is a chain of hops that carries H on without end, at least partly along the named direction, and its migration barrier is its highest point over that defect's lowest form. Each migration barrier counts from the lowest state in its own cell, so where the boundary binds the mover it can have a higher one than the crystal and still carry more.", "known_errors": "In random cases without a gap, a second search, twice as hard and on another potential, changed the easiest direction's value by 0.03 eV on average (2% of the mean value), and by over 0.1 eV in 4 of 32, and the other direction's by 0.02 eV on average (1% of the mean value), and by over 0.1 eV in 3 of 32. In tests, mostly of metals' grain boundaries, a new search in a cell of about twice the area changed the easiest direction's value by 0.15 eV on average (8% of the mean value), and by over 0.1 eV in 7 of 12, and the other direction's by 0.13 eV on average (6% of the mean value), and by over 0.1 eV in 3 of 11. One ordered boundary or interface at 0 K isn't a real one, which is more disordered and has many routes.", "lab_check": "Too few measurements could be compared to pass or fail our migration barriers in conducting compounds. The mean error of r²SCAN was 1.56 eV for 3 loosely measured activation energies of guests in films of TiN (205% of their size, with all of ours too high). Such measurements disagree widely, and a film may have open gaps between its grains.", "clean_boundary": {"method": "r²SCAN", "crystal": "L12", "sigma": 3, "disorientation_deg": 60.0, "energy_J_m2": 0.94, "excess_volume_A": 0.29, "roomiest_hole_radius_A": 2.17, "roomiest_hole_radius_in_the_bulk_A": 2.04, "repeat_in_coincidence_cells": 2, "found_by": "A search of 9,263 trials on interatomic potentials, ranked by the learned PET-MAD, varied the grains' slide, the boundary's number of atoms and its repeat, at the crystal's composition. r²SCAN relaxed the lowest candidates, and this is the lowest of those that ended soundly, or the simplest that ties with it. Another form lies within 3% of its energy.", "parted_faces": "That work of separation is to the faces that its cut leaves. "}, "in_the_perfect_crystal": [{"defect": "H as an interstitial", "searched": {"PET-MAD": {"starts": 29, "forms": 3, "paths": 35}, "r²SCAN": {"forms": 2, "paths": 2, "further_tops_looked_at": 2}}, "forms": [{"form": "A", "H": {"neighbours_A": {"Al": [1.8, 1.81], "Sc": [2.07, 2.08]}, "next_atom_beyond_those_A": 2.59, "Voronoi_volume_A3": 9.4, "Bader_charge_e": -1.1}, "over_the_lowest_form_eV": {"r²SCAN": 0.0}}, {"form": "B", "H": {"neighbours_A": {"Al": [1.83, 1.84, 1.84], "Sc": [1.92]}, "next_atom_beyond_those_A": 3.21, "Voronoi_volume_A3": 10.1, "Bader_charge_e": -1.16}, "over_the_lowest_form_eV": {"r²SCAN": 0.0}}], "main_hops": [{"hop": 1, "between_forms": ["A", "A"], "atoms_that_move_A": [["H", 0.9]], "H_at_the_top": {"neighbours_A": {"Al": [1.84, 2.13, 2.14, 2.41], "Sc": [2.03, 2.04]}, "next_atom_beyond_those_A": 3.38, "Voronoi_volume_A3": 9.1, "Bader_charge_e": -1.15}, "top_over_its_two_ends_eV": {"r²SCAN": [0.03, 0.03]}, "top_over_the_lowest_form_eV": {"r²SCAN": 0.03}}, {"hop": 2, "between_forms": ["B", "A"], "atoms_that_move_A": [["H", 1.32]], "H_at_the_top": {"neighbours_A": {"Al": [1.73, 1.73], "Sc": [1.94]}, "next_atom_beyond_those_A": 2.43, "Voronoi_volume_A3": 10.1, "Bader_charge_e": -1.05}, "top_over_its_two_ends_eV": {"r²SCAN": [0.15, 0.16]}, "top_over_the_lowest_form_eV": {"r²SCAN": 0.16}}], "lowest_route_in_any_direction": {"hops_in_a_repeat": 5, "repeat_A": 4.09, "highest_hop": 2, "migration_barrier_eV": {"r²SCAN": 0.16, "PBEsol": 0.2, "RPBE": 0.14}}}], "at_the_boundary": [{"defect": "H as an interstitial", "searched": {"PET-MAD": {"starts": 174, "forms": 106, "paths": 699}, "r²SCAN": {"forms": 16, "paths": 16, "further_tops_looked_at": 22}}, "forms": [{"form": "A", "H": {"height_A": 0.32, "neighbours_A": {"Al": [1.85], "Sc": [1.94, 1.96]}, "next_atom_beyond_those_A": 2.38, "Voronoi_volume_A3": 11.1, "Bader_charge_e": -0.89}, "over_the_lowest_form_eV": {"r²SCAN": 0.0}}, {"form": "B", "H": {"height_A": 0.66, "neighbours_A": {"Sc": [1.93, 1.99], "Al": [1.93, 2.0]}, "next_atom_beyond_those_A": 3.02, "Voronoi_volume_A3": 11.2, "Bader_charge_e": -0.96}, "over_the_lowest_form_eV": {"r²SCAN": 0.01}}, {"form": "C", "H": {"height_A": 1.12, "neighbours_A": {"Al": [1.85, 1.85], "Sc": [2.14, 2.17]}, "next_atom_beyond_those_A": 2.9, "Voronoi_volume_A3": 11.2, "Bader_charge_e": -0.93}, "over_the_lowest_form_eV": {"r²SCAN": 0.1}}, {"form": "D", "H": {"height_A": 1.29, "neighbours_A": {"Al": [1.81, 2.18], "Sc": [2.0, 2.2]}, "next_atom_beyond_those_A": 2.78, "Voronoi_volume_A3": 11.8, "Bader_charge_e": -0.92}, "over_the_lowest_form_eV": {"r²SCAN": 0.17}}, {"form": "E", "H": {"height_A": 0.12, "neighbours_A": {"Al": [1.79, 1.87], "Sc": [1.96, 2.02]}, "next_atom_beyond_those_A": 2.93, "Voronoi_volume_A3": 10.7}, "over_the_lowest_form_eV": {"r²SCAN": 0.19}}, {"form": "F", "H": {"height_A": 0.5, "neighbours_A": {"Al": [1.83, 1.85], "Sc": [1.97, 1.98]}, "next_atom_beyond_those_A": 3.21, "Voronoi_volume_A3": 10.9, "Bader_charge_e": -1.1}, "over_the_lowest_form_eV": {"r²SCAN": 0.2}}, {"form": "G", "H": {"height_A": 3.88, "neighbours_A": {"Al": [1.8, 1.98], "Sc": [2.08, 2.14]}, "next_atom_beyond_those_A": 2.72, "Voronoi_volume_A3": 10.7, "Bader_charge_e": -0.97}, "over_the_lowest_form_eV": {"r²SCAN": 0.32}}, {"form": "H", "H": {"height_A": 2.82, "neighbours_A": {"Al": [1.82, 1.84], "Sc": [2.0, 2.2]}, "next_atom_beyond_those_A": 2.85, "Voronoi_volume_A3": 10.8, "Bader_charge_e": -1.04}, "over_the_lowest_form_eV": {"r²SCAN": 0.36}}, {"form": "I", "H": {"height_A": 3.37, "neighbours_A": {"Al": [1.83, 1.95], "Sc": [2.02, 2.11]}, "next_atom_beyond_those_A": 2.81, "Voronoi_volume_A3": 10.5}, "over_the_lowest_form_eV": {"r²SCAN": 0.38}}, {"form": "J", "H": {"height_A": 3.16, "neighbours_A": {"Al": [1.88, 1.88, 2.03], "Sc": [1.97]}, "next_atom_beyond_those_A": 2.98, "Voronoi_volume_A3": 11.1, "Bader_charge_e": -1.08}, "over_the_lowest_form_eV": {"r²SCAN": 0.4}}, {"form": "K", "H": {"height_A": 0.3, "neighbours_A": {"Al": [1.92, 1.96, 2.14, 2.19], "Sc": [1.93]}, "next_atom_beyond_those_A": 2.85, "Voronoi_volume_A3": 9.7}, "over_the_lowest_form_eV": {"r²SCAN": 0.44}}, {"form": "L", "H": {"height_A": 2.09, "neighbours_A": {"Al": [1.83, 1.88], "Sc": [2.03, 2.06]}, "next_atom_beyond_those_A": 2.6, "Voronoi_volume_A3": 9.6, "Bader_charge_e": -1.04}, "over_the_lowest_form_eV": {"r²SCAN": 0.6}}], "main_hops": [{"hop": 1, "between_forms": ["J", "G"], "atoms_that_move_A": [["H", 1.26]], "H_at_the_top": {"height_A": 3.52, "neighbours_A": {"Al": [1.8, 1.89], "Sc": [1.96]}, "next_atom_beyond_those_A": 2.39, "Voronoi_volume_A3": 11.3}, "top_over_its_two_ends_eV": {"r²SCAN": [0.05, 0.13]}, "top_over_the_lowest_form_eV": {"r²SCAN": 0.44}}, {"hop": 2, "between_forms": ["H", "D"], "atoms_that_move_A": [["H", 1.54]], "H_at_the_top": {"height_A": 2.24, "neighbours_A": {"Al": [1.73, 1.76], "Sc": [1.92]}, "next_atom_beyond_those_A": 2.84, "Voronoi_volume_A3": 11.8, "Bader_charge_e": -1.0}, "top_over_its_two_ends_eV": {"r²SCAN": [0.09, 0.28]}, "top_over_the_lowest_form_eV": {"r²SCAN": 0.45}}, {"hop": 3, "between_forms": ["H", "I"], "atoms_that_move_A": [["H", 1.17]], "H_at_the_top": {"height_A": 3.14, "neighbours_A": {"Al": [1.84, 2.27, 2.28], "Sc": [1.96, 2.07]}, "next_atom_beyond_those_A": 2.81, "Voronoi_volume_A3": 10.4, "Bader_charge_e": -0.99}, "top_over_its_two_ends_eV": {"r²SCAN": [0.1, 0.09]}, "top_over_the_lowest_form_eV": {"r²SCAN": 0.46}}, {"hop": 4, "between_forms": ["G", "I"], "atoms_that_move_A": [["H", 1.89]], "H_at_the_top": {"height_A": 3.79, "neighbours_A": {"Al": [1.82, 2.01, 2.14], "Sc": [1.99]}, "next_atom_beyond_those_A": 2.74, "Voronoi_volume_A3": 11.0, "Bader_charge_e": -0.98}, "top_over_its_two_ends_eV": {"r²SCAN": [0.25, 0.19]}, "top_over_the_lowest_form_eV": {"r²SCAN": 0.56}}, {"hop": 5, "between_forms": ["E", "K"], "atoms_that_move_A": [["H", 1.8]], "H_at_the_top": {"height_A": 0.06, "neighbours_A": {"Al": [1.74, 1.74], "Sc": [1.88]}, "next_atom_beyond_those_A": 2.7, "Voronoi_volume_A3": 10.5}, "top_over_its_two_ends_eV": {"r²SCAN": [0.4, 0.15]}, "top_over_the_lowest_form_eV": {"r²SCAN": 0.59}}, {"hop": 6, "between_forms": ["F", "C"], "atoms_that_move_A": [["H", 2.28]], "H_at_the_top": {"height_A": 0.45, "neighbours_A": {"Al": [1.76, 1.78], "Sc": [1.94]}, "next_atom_beyond_those_A": 2.59, "Voronoi_volume_A3": 10.9, "Bader_charge_e": -1.09}, "top_over_its_two_ends_eV": {"r²SCAN": [0.43, 0.53]}, "top_over_the_lowest_form_eV": {"r²SCAN": 0.63}}, {"hop": 7, "between_forms": ["K", "L"], "atoms_that_move_A": [["H", 2.48]], "H_at_the_top": {"height_A": 1.49, "neighbours_A": {"Al": [1.81, 1.81]}, "next_atom_beyond_those_A": 2.04, "Voronoi_volume_A3": 10.4, "Bader_charge_e": -1.07}, "top_over_its_two_ends_eV": {"r²SCAN": [0.25, 0.09]}, "top_over_the_lowest_form_eV": {"r²SCAN": 0.69}}, {"hop": 8, "between_forms": ["L", "C"], "atoms_that_move_A": [["H", 2.07]], "H_at_the_top": {"height_A": 1.72, "neighbours_A": {"Al": [1.79, 1.8], "Sc": [1.98]}, "next_atom_beyond_those_A": 2.57, "Voronoi_volume_A3": 10.8, "Bader_charge_e": -0.97}, "top_over_its_two_ends_eV": {"r²SCAN": [0.1, 0.6]}, "top_over_the_lowest_form_eV": {"r²SCAN": 0.71}}], "lowest_route_along_[1-10]": {"hops_in_a_repeat": 14, "repeat_A": {"[1-10]": 11.56, "[11-1]": 0.0}, "highest_hop": 4, "migration_barrier_eV": {"r²SCAN": 0.56, "PBEsol": 0.52, "RPBE": 0.51}}, "lowest_route_along_[11-1]": {"hops_in_a_repeat": 7, "repeat_A": {"[1-10]": 0.0, "[11-1]": 7.08}, "highest_hop": 8, "migration_barrier_eV": {"r²SCAN": 0.71, "PBEsol": 0.69, "RPBE": 0.63}}}], "result": {"in the perfect crystal": {"migration_barrier_eV": {"r²SCAN": 0.16, "PBEsol": 0.2, "RPBE": 0.14}}, "along [1-10]": {"migration_barrier_eV": {"r²SCAN": 0.56, "PBEsol": 0.52, "RPBE": 0.51}}, "along [11-1]": {"migration_barrier_eV": {"r²SCAN": 0.71, "PBEsol": 0.69, "RPBE": 0.63}}, "segregation_energy_eV_negative_if_bound": {"r²SCAN": -0.74, "PBEsol": -0.69, "RPBE": -0.68}, "easiest_top_over_the_lowest_state_in_the_perfect_crystal_eV": {"r²SCAN": -0.18, "PBEsol": -0.17, "RPBE": -0.18}, "easiest_direction_less_the_perfect_crystal_eV": {"r²SCAN": 0.41, "PBEsol": 0.32, "RPBE": 0.36}, "agreement": "The methods agree on the sign. In r²SCAN, PBEsol and RPBE the migration barrier is higher along the boundary. They span 0.09 eV, or 22% of the largest.", "with_the_segregation_energy_counted": {"about": "That difference plus the segregation energy is the change in the activation energy of the flux that this defect carries, while it's dilute and in equilibrium with the perfect crystal. A strongly bound one soon fills its sites, and then gains less. Another defect may carry more.", "easiest_direction_less_the_perfect_crystal_eV": {"r²SCAN": -0.34, "PBEsol": -0.37, "RPBE": -0.32}, "agreement": "The methods agree on the sign. In r²SCAN, PBEsol and RPBE that flux has a lower activation energy along the boundary. They span 0.05 eV, or 14% of the largest."}, "second_code": "On the same structures and the relaxations' k-points, r²SCAN gives the easiest route a migration barrier of 0.57 eV in our DFT code and 0.57 eV in VASP, 1% apart.", "log10_rates": {"about": "The common logarithm of (kT/h) exp(−E/kT), per second, with that migration barrier as E. The prefactor is assumed, and entropies and correlation are left out, so it may be off by a few powers of ten. It's for a defect that is already there.", "at_100_C": {"easiest direction": {"r²SCAN": 5.3, "PBEsol": 5.9, "RPBE": 6.0, "spread": 0.7}, "perfect crystal": {"r²SCAN": 10.7, "PBEsol": 10.2, "RPBE": 11.0, "spread": 0.8}}, "at_400_C": {"easiest direction": {"r²SCAN": 9.0, "PBEsol": 9.3, "RPBE": 9.3, "spread": 0.3}, "perfect crystal": {"r²SCAN": 11.9, "PBEsol": 11.6, "RPBE": 12.1, "spread": 0.5}}}}, "structures": {"of": "H as an interstitial, at the boundary, relaxed in r²SCAN", "cell_A": [[11.5587, 7.0782, 0.0], [-11.5587, 7.0782, 0.0], [0.0, 0.0, 25.6101]], "boundary_at_z_A": 12.81, "symbols": "Sc Al Al Al Al Sc Sc Al Al Al Al Al Sc Sc Al Al Al Al Al Al Sc Al Al Al Al Sc Sc Al Al Al Al Al Sc Sc Al Al Al Al Al Al Al Al Sc Sc Al Al Al Al Al Al Sc Sc Al Al Al Al Sc Al Al Sc Al Al Al Al Al Al Sc Sc Al Al Al Al Sc Al Al Sc Al Al Al Al Sc Sc Al Al Al Al Al Al Sc Al Al Al Al Sc Sc Al Al Al Al Al Al Al Sc Sc Al Al Al Al Al Al Sc Sc Al Al Al Al Sc Al Al Sc Al Al Al Al Al Al Sc Sc Al Al Al Al Sc Al Al Sc Al Al Al Al Al Al Sc Sc Al Al Al Al Al Al Sc Sc Al Al Al Al Sc Al Al Sc Al Al Al Al Al Al Sc Sc Al Al Al Al Sc Al Al Sc Al Al Al Al Sc Sc Al Al Al Al Al Al Sc Al Al Al Al Sc Sc Al Al Al Al Al Al Al Sc Sc Al Al Al Al Al Al Sc Sc Al Al Al Al Sc Al Al Sc Al Al Al Al Al Al Sc Sc Al Al Al Al Sc Al Al Sc Al Al Al Al H", "lowest_form_A": [[0.0, 2.24, 0.12], [4.39, 4.61, 0.35], [7.17, 4.61, 0.35], [1.48, 4.7, 0.42], [10.07, 4.7, 0.42], [2.96, 2.21, 0.86], [8.6, 2.21, 0.86], [5.78, 2.12, 0.87], [1.39, 7.02, 1.83], [10.17, 7.02, 1.83], [7.18, 6.94, 1.86], [4.37, 6.94, 1.86], [2.88, 4.8, 23.65], [8.68, 4.8, 23.65], [5.78, 4.84, 23.7], [0.0, 4.73, 23.75], [10.0, 0.05, 24.72], [7.21, 0.09, 24.72], [4.35, 0.09, 24.72], [1.56, 0.05, 24.72], [0.0, 9.32, 0.12], [4.39, 11.69, 0.35], [7.17, 11.69, 0.35], [1.48, 11.78, 0.42], [10.07, 11.78, 0.42], [2.96, 9.29, 0.86], [8.6, 9.29, 0.86], [5.78, 9.2, 0.87], [1.39, 14.1, 1.83], [10.17, 14.1, 1.83], [7.18, 14.02, 1.86], [4.37, 14.02, 1.86], [2.88, 11.88, 23.65], [8.68, 11.88, 23.65], [5.78, 11.91, 23.7], [0.0, 11.81, 23.75], [10.0, 7.13, 24.72], [7.21, 7.17, 24.72], [4.35, 7.17, 24.72], [1.56, 7.13, 24.72], [8.66, 4.57, 2.74], [2.9, 4.57, 2.74], [5.78, 4.56, 2.78], [0.0, 4.62, 2.78], [1.42, 2.22, 3.41], [10.14, 2.22, 3.41], [7.22, 2.2, 3.47], [4.34, 2.2, 3.47], [-0.0, 6.98, 4.35], [5.78, 6.96, 4.35], [8.68, 6.97, 4.36], [2.88, 6.96, 4.35], [1.44, 4.62, 5.22], [10.11, 4.62, 5.22], [7.23, 4.61, 5.23], [4.34, 4.61, 5.22], [-0.0, 2.25, 5.97], [8.68, 2.25, 5.99], [2.88, 2.25, 5.98], [5.78, 2.24, 6.0], [4.33, 6.96, 6.86], [7.23, 6.95, 6.86], [10.12, 6.96, 6.87], [1.44, 6.97, 6.86], [-0.01, 4.62, 7.73], [5.78, 4.59, 7.75], [2.9, 4.61, 7.74], [8.66, 4.61, 7.77], [7.23, 2.22, 8.47], [4.32, 2.22, 8.48], [10.13, 2.24, 8.48], [1.43, 2.24, 8.47], [5.78, 6.95, 9.34], [8.65, 6.95, 9.39], [2.9, 6.95, 9.38], [-0.0, 6.98, 9.4], [1.43, 4.68, 10.23], [10.07, 4.69, 10.37], [7.2, 4.66, 10.49], [4.35, 4.66, 10.44], [8.68, 2.28, 10.85], [2.87, 2.29, 10.86], [5.78, 2.25, 10.9], [-0.02, 2.32, 10.94], [1.57, 7.03, 11.9], [4.35, 6.97, 11.92], [7.2, 6.98, 11.92], [10.0, 7.03, 11.92], [0.02, 4.81, 12.88], [7.17, 2.46, 13.16], [4.41, 2.46, 13.17], [10.08, 2.38, 13.22], [1.46, 2.35, 13.26], [8.61, 4.87, 13.67], [2.98, 4.86, 13.73], [5.8, 4.96, 13.69], [10.18, 0.04, 14.62], [1.39, 0.03, 14.65], [4.38, 0.13, 14.67], [7.19, 0.13, 14.66], [2.9, 2.5, 15.56], [8.66, 2.5, 15.55], [5.79, 2.52, 15.59], [-0.0, 2.45, 15.61], [10.14, 4.85, 16.22], [1.43, 4.85, 16.24], [4.35, 4.87, 16.3], [7.23, 4.88, 16.28], [0.0, 0.09, 17.17], [5.78, 0.12, 17.16], [2.89, 0.11, 17.17], [8.68, 0.11, 17.16], [10.12, 2.46, 18.03], [1.45, 2.46, 18.04], [4.34, 2.47, 18.04], [7.23, 2.47, 18.04], [0.0, 4.82, 18.79], [2.88, 4.83, 18.8], [8.68, 4.82, 18.8], [5.79, 4.84, 18.81], [7.24, 0.13, 19.67], [4.33, 0.12, 19.67], [1.44, 0.11, 19.68], [10.12, 0.11, 19.68], [0.0, 2.46, 20.56], [5.78, 2.49, 20.56], [8.67, 2.47, 20.57], [2.9, 2.47, 20.58], [4.33, 4.86, 21.28], [7.23, 4.86, 21.28], [1.43, 4.84, 21.29], [10.13, 4.83, 21.29], [5.78, 0.13, 22.14], [2.9, 0.12, 22.19], [8.66, 0.12, 22.19], [0.0, 0.1, 22.21], [10.06, 2.38, 23.18], [1.5, 2.38, 23.18], [4.36, 2.42, 23.29], [7.2, 2.42, 23.29], [8.66, 11.65, 2.74], [2.9, 11.65, 2.74], [5.78, 11.64, 2.78], [0.0, 11.69, 2.78], [1.42, 9.3, 3.41], [10.13, 9.3, 3.4], [7.22, 9.28, 3.47], [4.34, 9.28, 3.47], [0.0, 14.06, 4.35], [5.78, 14.04, 4.36], [8.67, 14.04, 4.36], [2.88, 14.04, 4.36], [1.44, 11.7, 5.22], [10.11, 11.7, 5.22], [7.22, 11.69, 5.22], [4.33, 11.69, 5.23], [-0.0, 9.34, 5.97], [8.67, 9.33, 5.98], [2.88, 9.33, 5.99], [5.78, 9.32, 6.0], [4.32, 14.03, 6.86], [7.23, 14.03, 6.86], [10.12, 14.04, 6.87], [1.44, 14.04, 6.87], [0.0, 11.69, 7.75], [5.78, 11.67, 7.75], [2.89, 11.69, 7.77], [8.66, 11.69, 7.76], [7.23, 9.3, 8.47], [4.33, 9.29, 8.47], [10.12, 9.32, 8.48], [1.43, 9.32, 8.48], [5.78, 14.03, 9.34], [8.65, 14.03, 9.38], [2.9, 14.04, 9.39], [-0.0, 14.05, 9.4], [1.5, 11.77, 10.37], [10.05, 11.77, 10.36], [7.19, 11.74, 10.48], [4.36, 11.74, 10.49], [8.67, 9.35, 10.85], [2.89, 9.35, 10.85], [5.78, 9.32, 10.89], [0.0, 9.42, 10.95], [1.57, 14.11, 11.91], [4.35, 14.07, 11.92], [7.21, 14.06, 11.91], [10.0, 14.11, 11.91], [0.01, 11.91, 12.92], [7.16, 9.54, 13.16], [4.39, 9.54, 13.16], [10.09, 9.46, 13.22], [1.49, 9.45, 13.22], [8.6, 11.94, 13.66], [2.96, 11.94, 13.66], [5.78, 12.04, 13.67], [10.17, 7.13, 14.63], [1.39, 7.12, 14.63], [4.39, 7.22, 14.67], [7.2, 7.21, 14.67], [2.9, 9.58, 15.55], [8.66, 9.58, 15.55], [5.78, 9.6, 15.59], [0.0, 9.53, 15.58], [10.14, 11.93, 16.22], [1.43, 11.93, 16.22], [4.34, 11.96, 16.28], [7.23, 11.96, 16.27], [0.0, 7.17, 17.16], [5.79, 7.2, 17.16], [2.89, 7.19, 17.16], [8.68, 7.19, 17.17], [10.11, 9.53, 18.04], [1.45, 9.53, 18.03], [4.34, 9.54, 18.03], [7.23, 9.55, 18.04], [0.0, 11.9, 18.79], [2.88, 11.9, 18.8], [8.68, 11.9, 18.8], [5.78, 11.92, 18.81], [7.24, 7.2, 19.67], [4.33, 7.2, 19.67], [1.44, 7.19, 19.68], [10.12, 7.19, 19.68], [0.0, 9.54, 20.56], [5.78, 9.57, 20.56], [8.67, 9.55, 20.57], [2.9, 9.55, 20.57], [4.33, 11.94, 21.28], [7.23, 11.94, 21.28], [1.43, 11.91, 21.28], [10.13, 11.91, 21.29], [5.78, 7.21, 22.14], [2.9, 7.2, 22.19], [8.66, 7.2, 22.19], [0.0, 7.18, 22.21], [10.06, 9.46, 23.18], [1.49, 9.46, 23.18], [4.36, 9.49, 23.29], [7.2, 9.5, 23.29], [1.76, 4.0, 12.49]], "top_of_the_easiest_route_A": [[0.0, 2.24, 0.12], [4.39, 4.61, 0.35], [7.17, 4.61, 0.35], [1.48, 4.7, 0.42], [10.07, 4.7, 0.42], [2.96, 2.21, 0.86], [8.6, 2.21, 0.86], [5.78, 2.12, 0.87], [1.39, 7.02, 1.83], [10.17, 7.02, 1.83], [7.18, 6.94, 1.86], [4.37, 6.94, 1.86], [2.88, 4.8, 23.65], [8.68, 4.8, 23.65], [5.78, 4.84, 23.7], [0.0, 4.73, 23.75], [10.0, 0.05, 24.72], [7.21, 0.09, 24.72], [4.35, 0.09, 24.72], [1.56, 0.05, 24.72], [0.0, 9.32, 0.12], [4.39, 11.69, 0.35], [7.17, 11.69, 0.35], [1.48, 11.78, 0.42], [10.07, 11.78, 0.42], [2.96, 9.29, 0.86], [8.6, 9.29, 0.86], [5.78, 9.2, 0.87], [1.39, 14.1, 1.83], [10.17, 14.1, 1.83], [7.18, 14.02, 1.86], [4.37, 14.02, 1.86], [2.88, 11.88, 23.65], [8.68, 11.88, 23.65], [5.78, 11.91, 23.7], [0.0, 11.81, 23.75], [10.0, 7.13, 24.72], [7.21, 7.17, 24.72], [4.35, 7.17, 24.72], [1.56, 7.13, 24.72], [8.66, 4.57, 2.74], [2.9, 4.57, 2.74], [5.78, 4.56, 2.78], [0.0, 4.62, 2.78], [1.42, 2.22, 3.41], [10.14, 2.22, 3.41], [7.23, 2.2, 3.47], [4.34, 2.19, 3.47], [0.0, 6.98, 4.36], [5.78, 6.95, 4.36], [8.68, 6.96, 4.36], [2.89, 6.96, 4.37], [1.45, 4.61, 5.23], [10.12, 4.62, 5.22], [7.24, 4.61, 5.22], [4.34, 4.6, 5.24], [-0.0, 2.25, 5.98], [8.68, 2.25, 5.99], [2.88, 2.24, 5.98], [5.79, 2.22, 5.98], [4.32, 6.94, 6.88], [7.23, 6.95, 6.86], [10.12, 6.96, 6.87], [1.45, 6.96, 6.88], [0.0, 4.61, 7.76], [5.79, 4.59, 7.71], [2.92, 4.58, 7.81], [8.66, 4.6, 7.77], [7.22, 2.22, 8.47], [4.31, 2.1, 8.38], [10.13, 2.24, 8.48], [1.42, 2.23, 8.47], [5.78, 6.94, 9.36], [8.65, 6.95, 9.4], [2.91, 6.95, 9.42], [0.0, 6.98, 9.41], [1.5, 4.7, 10.42], [10.06, 4.7, 10.38], [7.19, 4.65, 10.51], [4.38, 4.73, 10.8], [8.68, 2.27, 10.85], [2.91, 2.28, 10.82], [5.8, 2.22, 10.9], [0.0, 2.34, 10.95], [1.55, 7.05, 11.92], [4.34, 7.09, 11.96], [7.2, 7.0, 11.92], [10.0, 7.04, 11.92], [-0.0, 4.85, 12.95], [7.17, 2.47, 13.16], [4.39, 2.48, 13.15], [10.08, 2.39, 13.22], [1.5, 2.4, 13.21], [8.6, 4.88, 13.66], [2.96, 4.89, 13.67], [5.78, 4.98, 13.66], [10.17, 0.06, 14.64], [1.39, 0.07, 14.63], [4.38, 0.15, 14.67], [7.18, 0.15, 14.67], [2.9, 2.52, 15.55], [8.66, 2.52, 15.55], [5.78, 2.53, 15.58], [0.0, 2.47, 15.58], [10.14, 4.87, 16.22], [1.42, 4.87, 16.22], [4.34, 4.89, 16.28], [7.22, 4.89, 16.28], [-0.0, 0.11, 17.16], [5.78, 0.13, 17.16], [2.88, 0.12, 17.16], [8.67, 0.12, 17.16], [10.11, 2.47, 18.03], [1.44, 2.47, 18.03], [4.33, 2.48, 18.03], [7.22, 2.48, 18.04], [0.0, 4.83, 18.78], [2.88, 4.83, 18.79], [8.68, 4.83, 18.79], [5.78, 4.85, 18.8], [7.23, 0.13, 19.67], [4.33, 0.13, 19.66], [1.44, 0.12, 19.67], [10.12, 0.12, 19.68], [0.0, 2.47, 20.55], [5.78, 2.49, 20.56], [8.66, 2.48, 20.57], [2.89, 2.48, 20.57], [4.33, 4.86, 21.28], [7.23, 4.87, 21.28], [1.43, 4.84, 21.28], [10.13, 4.84, 21.28], [5.78, 0.13, 22.14], [2.9, 0.13, 22.19], [8.65, 0.13, 22.19], [0.0, 0.1, 22.21], [10.06, 2.38, 23.18], [1.49, 2.38, 23.18], [4.36, 2.42, 23.29], [7.2, 2.42, 23.29], [8.66, 11.65, 2.75], [2.9, 11.64, 2.74], [5.78, 11.63, 2.78], [0.0, 11.69, 2.78], [1.42, 9.29, 3.42], [10.14, 9.3, 3.41], [7.22, 9.28, 3.48], [4.34, 9.27, 3.47], [0.0, 14.06, 4.35], [5.78, 14.03, 4.35], [8.68, 14.04, 4.36], [2.88, 14.03, 4.35], [1.44, 11.69, 5.22], [10.12, 11.7, 5.23], [7.23, 11.68, 5.23], [4.33, 11.67, 5.22], [0.0, 9.33, 5.98], [8.68, 9.33, 5.99], [2.88, 9.32, 5.99], [5.78, 9.3, 6.0], [4.34, 13.98, 6.83], [7.24, 14.02, 6.86], [10.12, 14.04, 6.87], [1.44, 14.04, 6.87], [-0.0, 11.69, 7.75], [5.78, 11.66, 7.75], [2.89, 11.68, 7.76], [8.67, 11.68, 7.77], [7.23, 9.29, 8.48], [4.33, 9.29, 8.48], [10.12, 9.32, 8.48], [1.43, 9.31, 8.48], [5.77, 14.02, 9.33], [8.65, 14.03, 9.39], [2.89, 14.01, 9.39], [-0.0, 14.05, 9.41], [1.49, 11.78, 10.38], [10.07, 11.77, 10.39], [7.2, 11.74, 10.49], [4.36, 11.74, 10.49], [8.67, 9.35, 10.85], [2.88, 9.37, 10.86], [5.78, 9.34, 10.89], [0.0, 9.42, 10.95], [1.56, 14.12, 11.91], [4.35, 14.07, 11.92], [7.21, 14.07, 11.92], [10.0, 14.11, 11.92], [0.0, 11.92, 12.93], [7.17, 9.56, 13.16], [4.39, 9.58, 13.17], [10.08, 9.46, 13.22], [1.48, 9.47, 13.23], [8.6, 11.96, 13.67], [2.95, 11.96, 13.67], [5.78, 12.06, 13.67], [10.17, 7.14, 14.63], [1.39, 7.15, 14.64], [4.37, 7.24, 14.69], [7.18, 7.22, 14.67], [2.9, 9.6, 15.56], [8.66, 9.6, 15.55], [5.78, 9.61, 15.59], [-0.0, 9.55, 15.59], [10.14, 11.95, 16.22], [1.42, 11.95, 16.21], [4.34, 11.97, 16.28], [7.22, 11.97, 16.28], [-0.0, 7.18, 17.16], [5.78, 7.21, 17.16], [2.88, 7.2, 17.17], [8.67, 7.2, 17.16], [10.12, 9.54, 18.03], [1.44, 9.54, 18.03], [4.33, 9.56, 18.04], [7.23, 9.56, 18.04], [0.0, 11.91, 18.78], [2.88, 11.91, 18.79], [8.68, 11.91, 18.8], [5.78, 11.93, 18.81], [7.23, 7.21, 19.67], [4.33, 7.21, 19.67], [1.44, 7.2, 19.68], [10.12, 7.2, 19.67], [-0.0, 9.55, 20.56], [5.78, 9.57, 20.56], [8.66, 9.55, 20.57], [2.89, 9.55, 20.57], [4.33, 11.94, 21.28], [7.23, 11.94, 21.28], [1.43, 11.92, 21.28], [10.13, 11.92, 21.28], [5.78, 7.21, 22.14], [2.9, 7.21, 22.19], [8.66, 7.21, 22.19], [0.0, 7.18, 22.21], [10.06, 9.46, 23.18], [1.49, 9.46, 23.18], [4.36, 9.5, 23.29], [7.2, 9.5, 23.29], [4.29, 3.8, 9.02]]}, "run_times": ["search for forms and paths on the learned potential PET-MAD (241 atoms): 13,099 s on 16 vCPUs (Intel Xeon).", "r²SCAN relaxations of forms, paths and saddles in our DFT code, 40 runs (241 atoms): 52 to 812 s each on 16 vCPUs (AMD EPYC, Intel Xeon).", "search for forms and paths on the learned potential PET-MAD, 11 runs (109 to 241 atoms): 3 to 1,236 s each on 8 vCPUs (AMD EPYC, Intel Xeon).", "r²SCAN single point, with a search for lower electronic states, in our DFT code, 21 runs (240 to 241 atoms): 60 to 83 s each on one H100.", "PBEsol stresses of the perfect crystal, for its lattice, in our DFT code (4 atoms): 5 s on 16 vCPUs (AMD EPYC).", "PBEsol single point, with a search for lower electronic states, in our DFT code, 6 runs (240 to 241 atoms): 32 to 35 s each on one H100.", "RPBE stresses of the perfect crystal, for its lattice, in our DFT code (4 atoms): 5 s on 16 vCPUs (AMD EPYC).", "RPBE single point, with a search for lower electronic states, in our DFT code, 6 runs (240 to 241 atoms): 34 to 39 s each on one H100.", "r²SCAN relaxations of forms, paths and saddles in our DFT code, 4 runs (109 atoms): 216 to 497 s each on 8 vCPUs (AMD EPYC, Intel Xeon).", "r²SCAN single point, with a search for lower electronic states, in our DFT code, 5 runs (108 to 109 atoms): 245 to 808 s each on 8 vCPUs (AMD EPYC, Intel Xeon).", "PBEsol single point, with a search for lower electronic states, in our DFT code, 4 runs (108 to 109 atoms): 77 to 115 s each on 8 vCPUs (AMD EPYC).", "RPBE single point, with a search for lower electronic states, in our DFT code, 4 runs (108 to 109 atoms): 118 to 518 s each on 8 vCPUs (AMD EPYC, Intel Xeon)."]}